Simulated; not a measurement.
{"material": "P6₃/mmc Tb(10-10) on C2/m Sb₂AsS₂(20-1)", "family": "metals on semiconductors and insulators", "design": {"substrate": "Sb2AsS2", "film": "Tb", "fit": 1}, "method": "Our DFT code. r²SCAN+rVV10 with PAW at 480 eV and a dipole correction, on two stoichiometric slabs that meet at one interface, in vacuum. A metal's slab is about 12 Å thick, and another's about 18 to 22 Å, or less in the densest crystals. The learned potential PET-MAD, with D3, thins the strained film, relaxes each slab's far face, and searches the placings of a few stored endings. It moves a magnetic metal, and some other magnets, only as a whole, and those thin as a usual metal does. For up to three pairs of endings, DFT then relaxes up to 6 Å on each side of the interface, with the rest of the film rigid, and the same atoms of each slab alone. The values are those of the pair with the highest work of separation less the cost of its two cuts, which is the potential's less what the bare slabs gain in DFT. Band edges are the unstrained bulk crystals' in HSE06, plus spin–orbit shifts from r²SCAN in VASP where an element is as heavy as Cu (in a magnet, only with Se, Br, Te or I). They are lined up by the atoms' potentials in each slab's middle, and followed to the interface along any field there. Where a metal's carriers enter r²SCAN's own bands, they are read just behind the relaxed atoms. The crystals were relaxed once beforehand in VASP's r²SCAN+rVV10, and PET-MAD ranked their faces.", "check_against_measurements": {"summary": "The barriers were compared with published measurements on 249 pairs, whatever face was measured and with a pair's two barriers related by its measured gap, and were 0.45 eV off for electrons and 0.53 for holes (root mean square), with the largest misses on wide gaps. Their differences between two substrates under one metal beat predicting none, though for electrons only narrowly without the gaps of over 5 eV, but those between two metals on one substrate didn't: they were 0.44 eV off against 0.38, though 70% of those measured at 0.2 eV or more had the right sign. The works were compared with those of 62 pairs, mostly from liquid drops on ceramics or glass and then raised by 28% (the median by which the solid metals' calculated surface energies exceed their liquids' measured surface tensions), and were 0.76 J/m² too high on average, most of all on nitrides, SiC and diamond, and their differences were worse than predicting none (1.04 against 0.54 J/m²). The dipole is unchecked. Where two metals' barriers were calculated to differ by 0.65 eV or more, the measured difference was typically a third of that, so a ranking of metals is the calculation's, and may not hold in real contacts. The 25 electron barriers that were calculated at 0.6 eV or less, with 1.5 eV or more for holes, were 0.5 eV too low on average. About a fifth of the library was added after this comparison: most of its magnets, ordered alloys and semimetals, every crystal of over 24 atoms, and those with Pr, Nd or a noble gas. Eleven electron barriers with those metals, seven of them Cr's, were then 0.77 eV off, or 0.43 without Cr on BN, which was 2.2 eV too low. Three more were stopped unfinished.", "properties": {"electron barrier": {"bar": "missed, with an error in a change of substrate of 0.63 eV, against a bar of 0.40 and 1.31 for predicting no change", "least_change_taken_as_resolved": "0.65 eV"}, "hole barrier": {"bar": "missed, with an error in a change of substrate of 0.80 eV, against a bar of 0.40 and 1.71 for predicting no change", "least_change_taken_as_resolved": "0.8 eV"}}, "failed": {"a barrier's change between two metals on one substrate": "an error of 0.44 eV, against a bar of 0.40 and 0.38 for predicting no change", "work of separation": "an error in a change of 1.04 J/m², against a bar of 0.45 and 0.54 for predicting no change"}}, "known_limit": "Against measurements of liquid metals on crystals with a gap, this method's works of separation did worse than predicting no change. They are those of ideal, clean faces, and can be many times the measured ones, above all on diamond, SiC and nitrides. Where our DFT code holds a lanthanide's 4f shell in the core, it uses pslibrary's PAW files with an added f projector. That projector was set by agreement with VASP, so a repeat in VASP isn't wholly independent. Our DFT code often warns that a k-mesh, which is shifted off Γ, lacks the crystal's symmetry. For 107 bulk crystals with that warning, the HSE06 gaps were within 0.1 eV of VASP's. Its effect on the slabs is untested.", "no_result": "In the learned potential PET-MAD the two crystals' atoms mix at once, so the search found no abrupt interface.", "run_times": ["HSE06 band edges of a bulk crystal in our DFT code (10 atoms): 13 s on 16 vCPUs (AMD EPYC).", "r²SCAN+rVV10 potentials and edges of a bulk crystal in our DFT code (10 atoms): 7 s on 16 vCPUs (AMD EPYC)."]}